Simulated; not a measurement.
{"property": "binding of a point defect to a dislocation", "host": "Rh", "host_structure": "fcc", "dislocation": "1/2⟨110⟩ 60° dislocation", "burgers_vector": "1/2⟨110⟩, 2.67 Å long", "line": "⟨110⟩", "glide_plane": "{111}", "defect": "Zn in place of Rh", "series": ["Substitutes for Rh, and its vacancy, at the 1/2⟨110⟩ 60° dislocation in Rh, by defect", "Zn in place of Rh at the dislocations of Rh, by dislocation", "Substitutional Zn at the 1/2⟨110⟩ 60° dislocation in fcc elements, by host"], "definition": "The defect's energy in the perfect crystal less that at its best place found at the core, each over the same cell without it, so that a positive value means attraction. The defect is defined by the atoms added and removed, and may take any shape.", "cell": "A periodic cell of 630 atoms, 8.0 Å long along the line, has two straight dislocations of opposite sign. Each lies 24 Å from the nearest other, and the cell was strained to cancel its mean normal stresses across the line, which leaves shear stresses of up to 1.8 GPa. Like dislocations repeat every 41 Å on a glide plane, which makes a split or spread core narrower than a lone one. One dislocation takes the defect.", "method": "Plane-wave PAW DFT in our DFT code, at 0 K, with no vibrations or spin–orbit coupling. Every run has a cutoff of 330 eV (the middle of its fade, and below the program's default for many elements), with our DFT code's larger frozen core for Rh, and Gaussian smearing of 0.25 eV. PBEsol relaxed the structures, at its own lattice. The values in r²SCAN and RPBE are single points on those, scaled to each one's own volume. Each supercell's energy follows our DFT code's search for lower electronic states, magnetic ones included. The reference is a perfect supercell of 243 atoms with the same length along the line. Forces are under 0.02 eV/Å, with the atoms over 11 Å across the line from the defect held, on a 1×1×2 k-mesh that is shifted by a quarter step. Half-shifted meshes of 2×3×8 and 3×3×8 in the two cells, run from the same moments with no new search, change PBEsol's binding by +0.01 eV, which is added to each method's value. They also decide between places within 0.08 eV.", "search": "At the core the learned potential PET-MAD made 42 relaxations, from unlike sites and from random leaps. DFT relaxed 6 structures: the lowest of those and some sites picked for their strain or bonding. The perfect crystal was searched likewise, with 1 in DFT.", "known_errors": "This kind of calculation narrowly missed its check against measurements. r²SCAN gave 9 of 13 bindings within a factor of 1.5 (median error 18%), while H in Al, N in Fe, O in Ta and Ag in Al were 36 to 70% too weak. Differences between like cases had 13 of 16 signs right, but a median error of 53%, where 50% was allowed. That covers only the hosts Al, Fe, Ni, Cu, Ag, Ta and W. In a test with embedded-atom potentials, this cell bound a vacancy 15% more strongly in Al and 26% more strongly in Cu than a cell over twice as wide. In 5 DFT repeats, a line at least half as long again changed the binding by 0.015 eV (3%) on average. In 11 random cases, a search twice as wide and from another seed changed none by over 0.03 eV (3%). On nine bindings in Al, Cu, Mo and W, eight of them in smaller cells, r²SCAN in VASP differed by 0.012 eV (2%) on average, and by at most 0.035 eV (9%). On 27 in Al, Nb and Ta it differed by 0.029 eV (4%) on average, and most for Fe, whose moments differed too: by 0.12 eV (14%) in Ta, and by 0.23 eV in Nb, where our DFT code found no binding. In 58 tests of r²SCAN, PBEsol and RPBE on small cells, these settings gave forces within 0.5% of those at 600 eV with the default cores.", "binding_energy_eV": {"PBEsol": 0.31, "r²SCAN": 0.28, "RPBE": 0.24}, "agreement": "All find attraction. They span 0.07 eV, or 25% of their mean size.", "by_place": {"about": "PBEsol's binding at each unlike place that it relaxed, on the relaxations' mesh, plus the finer meshes' change of the best place's binding. So the other rows can be 0.1 eV off.", "columns": ["x from the core's middle (Å)", "y", "the clean site's volume (% over the crystal's)", "nearest atoms", "binding (eV)"], "rows": [[3.7, -0.9, -0.9, "12 Rh at 2.49–3.07 Å", 0.31], [-2.9, -0.9, -2.5, "11 Rh at 2.52–2.75 Å", 0.3], [-2.7, 1.3, 7.3, "12 Rh at 2.58–2.99 Å", 0.28], [6.0, -0.8, -0.8, "11 Rh at 2.50–2.74 Å", 0.26], [-4.4, -3.1, -3.2, "12 Rh at 2.58–2.75 Å", 0.08], [3.1, -11.9, -0.2, "12 Rh at 2.66–2.70 Å", 0.01, "between the dislocations"]]}, "structures_in_PBEsol": {"about": "Of the main states. Atoms are given in Å from the guest, with z along the line, and at the core y normal to {111}. The crystal's nearest neighbours are 2.67 Å apart. A Löwdin charge depends on its basis, and suits only a comparison of the two places.", "clean_core": {"atoms_unlike_the_crystal's_by_common_neighbour_analysis_in_2.67_ang_of_line": {"hcp": 7, "other": 3}}, "at_the_core": {"ang_from_the_core's_middle": 3.8, "side": "the extra half-plane's (compressed)", "clean_site's_Voronoi_volume_percent_over_the_crystal's": -0.9, "nearest_atoms": "12 Rh at 2.49–3.07 Å", "ang_off_its_site": 0.02, "host_atoms_that_moved_over_0.3_bonds": 0, "Lowdin_charge_e": 1.01, "moment_added_to_the_cell_muB": 0.0, "atoms": ["Zn 0.00 0.00 0.00", "Rh 2.22 0.03 1.12", "Rh -2.20 -0.01 -1.22", "Rh 0.97 2.23 -0.82", "Rh -1.42 -2.24 -0.01", "Rh 0.81 -2.21 1.24", "Rh -2.22 0.00 1.47", "Rh 0.00 -0.02 2.67", "Rh 0.02 -0.01 -2.67", "Rh -1.49 2.21 0.34", "Rh 2.28 0.00 -1.54", "Rh 0.82 -2.20 -1.44", "Rh 0.97 2.25 1.85", "Rh -1.48 2.20 -2.33", "Rh 3.06 -2.13 -0.19", "Rh -1.42 -2.23 2.66", "Rh -1.42 -2.22 -2.68"]}, "in_the_perfect_crystal": {"nearest_atoms": "12 Rh at 2.67–2.68 Å", "ang_off_its_site": 0.0, "host_atoms_that_moved_over_0.3_bonds": 0, "Lowdin_charge_e": 1.01, "moment_added_to_the_cell_muB": 0.0, "atoms": ["Zn 0.00 0.00 0.00", "Rh 0.00 0.00 -2.67", "Rh 0.00 0.00 2.67", "Rh -0.77 2.19 1.34", "Rh -0.77 2.19 -1.34", "Rh 0.77 -2.19 1.34", "Rh 0.77 -2.19 -1.34", "Rh -2.32 0.00 1.34", "Rh 2.32 0.00 -1.34", "Rh -2.32 0.00 -1.34", "Rh 2.32 0.00 1.34", "Rh 1.55 2.19 0.00", "Rh -1.55 -2.19 0.00", "Rh 1.54 2.18 -2.67", "Rh -3.08 2.18 0.00", "Rh -1.54 -2.18 -2.67", "Rh 1.54 2.18 2.67", "Rh -1.54 -2.18 2.67", "Rh 3.08 -2.18 0.00"]}}, "run_times": ["PBEsol relaxation of the host alone in the dipole's cell, with a search for lower electronic states, in our DFT code (630 atoms): 153 s on one H200.", "a search of a defect's sites and shapes, with the learned potential PET-MAD, 2 runs (243 to 630 atoms): 134 to 211 s each on 16 vCPUs (AMD EPYC).", "PBEsol relaxation of the defect in the dipole's cell, with a search for lower electronic states, in our DFT code, 6 runs (630 atoms): 138 to 144 s each on one H200.", "PBEsol single point of the host alone in the dipole's cell, on a finer mesh, in our DFT code (630 atoms): 138 s on one H200.", "PBEsol single point of the defect in the dipole's cell, on a finer mesh, in our DFT code, 2 runs (630 atoms): 126 to 128 s each on one H200.", "PBEsol single point of the defect in the dipole's cell, on a finer mesh, in our DFT code (630 atoms): 178 s on one H100.", "r²SCAN single point of the defect in the dipole's cell, with a search for lower electronic states, in our DFT code (630 atoms): 235 s on one H200.", "r²SCAN single point of the host alone in the dipole's cell, with a search for lower electronic states, in our DFT code (630 atoms): 235 s on one H200.", "RPBE single point of the defect in the dipole's cell, with a search for lower electronic states, in our DFT code (630 atoms): 142 s on one H200.", "RPBE single point of the host alone in the dipole's cell, with a search for lower electronic states, in our DFT code (630 atoms): 135 s on one H200.", "PBEsol relaxation of the host alone in the perfect supercell, with a search for lower electronic states, in our DFT code (243 atoms): 627 s on 16 vCPUs (AMD EPYC).", "PBEsol relaxation of the defect in the perfect supercell, with a search for lower electronic states, in our DFT code (243 atoms): 552 s on 16 vCPUs (AMD EPYC).", "PBEsol single point of the host alone in the perfect supercell, on a finer mesh, in our DFT code (243 atoms): 26 s on one H100.", "PBEsol single point of the defect in the perfect supercell, on a finer mesh, in our DFT code (243 atoms): 25 s on one H200.", "r²SCAN single point of the defect in the perfect supercell, with a search for lower electronic states, in our DFT code (243 atoms): 921 s on 16 vCPUs (AMD EPYC).", "r²SCAN single point of the host alone in the perfect supercell, with a search for lower electronic states, in our DFT code (243 atoms): 1,103 s on 16 vCPUs (AMD EPYC).", "RPBE single point of the defect in the perfect supercell, with a search for lower electronic states, in our DFT code (243 atoms): 456 s on 16 vCPUs (AMD EPYC).", "RPBE single point of the host alone in the perfect supercell, with a search for lower electronic states, in our DFT code (243 atoms): 514 s on 16 vCPUs (AMD EPYC)."]}